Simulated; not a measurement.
{"formula": "FrCuInF6", "space_group": "Imma", "property": "orbital make-up of the electronic states", "method": {"name": "r²SCAN, with Löwdin's projections of the states", "program": "our DFT code", "known_error": "In our tests on 61 crystals, our DFT code and VASP agreed within 0.05 eV on a centre and 1 point on a share nine times in ten, but another choice of orbitals often changes a share by 10 to 60% of itself, and typically moves a centre by 0.1 eV, or by 0.3 for an early metal's d and 0.7 for a metal's p."}, "notes": ["Our DFT code projects the states on free atoms' orbitals, made orthogonal by Löwdin's method, and our own script averages over energy, so counts and shares are approximate.", "A shell's centre is the mean energy of the middle 80% of its filled states, over all its element's atoms, and its marks are the means around their 10% and 90% points. Its count includes its share of the bonds, so a formally empty shell has one too.", "What a shell has below the lowest energy that is counted, as in the 2s bands of N, O and F, is left out, so its count can be short.", "Energies are from the valence-band top, and states are counted down to −12 eV, or −17 for In 5s. A shell may have gaps between its marks, so its centre is a mean and needn't be a level. Weight in a distant band can pull a mark far out, and the centre too.", "The shares of the highest filled and the lowest empty state are means over any states that are degenerate with them. Those within 0.3 eV can differ, since a flatter band nearby can outweigh that state.", "The rest of the states lies in shells that aren't named, such as most elements' outer s, or in no orbital, as between the atoms. Most metals' empty p shells aren't projected on, so their neighbours' counts and shares take in part of that weight.", "These states are calculated without spin–orbit coupling, which would split In 5p.", "The remaining notes are on the crystal's structure and ground state.", "Nearly all the compounds of Fr from which the hull is built are copies of like elements' compounds, so a missing competing phase is likelier than usual.", "r²SCAN can choose the wrong magnetic order, or give one to a crystal that really has none."], "caution": "The crystal's structure or ground state is in some doubt; see the notes after the results.", "structure": {"cell": {"a": 7.237, "b": 7.848, "c": 10.929}, "sites": [["Fr", "4e", 0, 0.25, 0.6004], ["Cu", "4c", 0.25, 0.25, 0.25], ["In", "4a", 0, 0, 0], ["F", "4e", 0, 0.25, 0.2962], ["F", "4e", 0, 0.25, 0.9252], ["F", "16j", 0.2092, 0.0606, 0.1198]], "relaxed_in": "r²SCAN", "starting_structure": "a guess, made by putting other elements into another crystal's structure, with its cell estimated from like compounds, by learned potentials and a fit to DFT's volumes"}, "values": {"filled_shells": {"Cu 3d": {"electrons_per_atom": 9.1, "centre_eV": -2.13, "lower_mark_eV": -5.1, "upper_mark_eV": -0.5}, "In 5s": {"electrons_per_atom": 0.4, "centre_eV": -6.93, "lower_mark_eV": -7.3, "upper_mark_eV": -5.0}, "In 5p": {"electrons_per_atom": 0.5, "centre_eV": -5.37, "lower_mark_eV": -6.4, "upper_mark_eV": -3.7}, "F 2p": {"electrons_per_atom": 5.6, "centre_eV": -4.23, "lower_mark_eV": -6.2, "upper_mark_eV": -2.9}}, "shares_within_0.3_eV_of_the_valence_band_top_percent": {"Cu 3d": 77, "F 2p": 20, "the rest": 2}, "shares_within_0.3_eV_of_the_conduction_band_bottom_percent": {"Cu 3d": 76, "F 2p": 19, "In 5s": 1, "the rest": 4}, "shares_of_the_highest_filled_state_percent": {"Cu 3d": 75, "F 2p": 23, "the rest": 2}, "shares_of_the_lowest_empty_state_percent": {"Cu 3d": 77, "F 2p": 17, "In 5s": 2, "the rest": 4}}, "ground_state": {"method": "r²SCAN", "program": "our DFT code", "energy_above_hull_meV_per_atom": 0, "magnetic_order": "antiferromagnetic"}, "notes_on_the_results": {"notes": ["The remaining notes are on the crystal's structure and ground state.", "Without a U, the gap in r²SCAN of a compound with moments on an open d shell can be several times too narrow."]}, "run_times": {"this_property": ["Our DFT code, r²SCAN single point with density of states (18 atoms, 5×5×5 k-mesh, 11×11×11 k-mesh for the density of states, spin-polarised): 5.5 min on 16 vCPUs (Intel Xeon)."]}}